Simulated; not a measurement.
{"material": "Pm-3m TmIn₃(110) on I-42d AgInTe₂(110)", "family": "metals on semiconductors and insulators", "design": {"substrate": "AgInTe2", "film": "TmIn3", "fit": 1}, "method": "One abrupt interface between two stoichiometric slabs in vacuum, at 0 K, with the film strained to the substrate. Indices are on the axes of each space group's standard setting. Each crystal was relaxed beforehand in r²SCAN+rVV10 in VASP. The learned potential PET-MAD ranked its faces and endings, and with D3 chose the arrangement, and but for magnetic metals and some other magnets set the film's thinning and inner displacements and each slab's far face, which DFT holds as they are. r²SCAN+rVV10 in our DFT code (PAW, 480 eV, dipole correction) relaxed up to 6 Å on each side of the interface, and the same atoms of each slab alone, for up to three pairs of endings. The values are those of the pair with the highest work of separation less the cost of its two cuts, which is the potential's less what the bare slabs gain in DFT. Band edges are those of the unstrained bulk crystals in HSE06, plus any spin–orbit shift from r²SCAN in VASP, lined up by the atoms' potentials in each slab's middle, and followed to the interface along any field there.", "check_against_measurements": {"summary": "The barriers were compared with published measurements on 249 pairs, whatever face was measured and with a pair's two barriers related by its measured gap, and were 0.45 eV off for electrons and 0.53 for holes (root mean square), with the largest misses on wide gaps. Their differences between two substrates under one metal beat predicting none, though for electrons only narrowly without the gaps of over 5 eV, but those between two metals on one substrate didn't: they were 0.44 eV off against 0.38, though 70% of those measured at 0.2 eV or more had the right sign. The works were compared with those of 62 pairs, mostly from liquid drops on ceramics or glass and then raised by 28% (the median by which the solid metals' calculated surface energies exceed their liquids' measured surface tensions), and were 0.76 J/m² too high on average, most of all on nitrides, SiC and diamond, and their differences were worse than predicting none (1.04 against 0.54 J/m²). The dipole is unchecked. Where two metals' barriers were calculated to differ by 0.65 eV or more, the measured difference was typically a third of that, so a ranking of metals is the calculation's, and may not hold in real contacts. The 25 electron barriers that were calculated at 0.6 eV or less, with 1.5 eV or more for holes, were 0.5 eV too low on average. About a fifth of the library was added after this comparison: most of its magnets, ordered alloys and semimetals, every crystal of over 24 atoms, and those with Pr, Nd or a noble gas. Eleven electron barriers with those metals, seven of them Cr's, were then 0.77 eV off, or 0.43 without Cr on BN, which was 2.2 eV too low. Three more were stopped unfinished.", "properties": {"electron barrier": {"bar": "missed, with an error in a change of substrate of 0.63 eV, against a bar of 0.40 and 1.31 for predicting no change", "least_change_taken_as_resolved": "0.65 eV"}, "hole barrier": {"bar": "missed, with an error in a change of substrate of 0.80 eV, against a bar of 0.40 and 1.71 for predicting no change", "least_change_taken_as_resolved": "0.8 eV"}}, "failed": {"a barrier's change between two metals on one substrate": "an error of 0.44 eV, against a bar of 0.40 and 0.38 for predicting no change", "work of separation": "an error in a change of 1.04 J/m², against a bar of 0.45 and 0.54 for predicting no change"}}, "known_limit": "Against measurements of liquid metals on crystals with a gap, this method's works of separation did worse than predicting no change. They are those of ideal, clean faces, and can be many times the measured ones, above all on diamond, SiC and nitrides. Where our DFT code holds a lanthanide's 4f shell in the core, it uses pslibrary's PAW files with an added f projector. That projector was set by agreement with VASP, so a repeat in VASP isn't wholly independent. Our DFT code often warns that a k-mesh, which is shifted off Γ, lacks the crystal's symmetry. For 107 bulk crystals with that warning, the HSE06 gaps were within 0.1 eV of VASP's. Its effect on the slabs is untested.", "warnings": ["The 4f electrons of Tm are held in the core, as for a trivalent atom, by pslibrary's PAW files with an added f projector that was set by agreement with VASP.", "Nothing tests how far the two crystals would react in time, or whether this interface could be grown. Other faces, endings or oxygen contents can give very different values."], "caution": "Some of these results are doubtful; see the notes after them.", "substrate": {"formula": "AgInTe2", "space_group": "I-42d", "lattice_lengths_A": [6.496, 6.496, 12.691], "face": "(110)", "cells_in_the_ending": 1, "outer_planes_before_relaxing": "AgInTe₂, AgInTe₂ at 2.3 Å", "on_the_relaxed_bare_face": "each element's outermost atom lies at a depth of 0.0 Å for Te, 1.2 Å for In and 1.2 Å for Ag", "hse06_gap_eV": 0.8, "r2scan_rvv10_gap_without_spin_orbit_coupling_eV": 0.55, "spin_orbit_coupling_included": true, "bare_ionisation_energy_eV": 5.24, "bare_electron_affinity_eV": 4.44}, "film": {"formula": "TmIn3", "space_group": "Pm-3m", "lattice_lengths_A": [4.554, 4.554, 4.554], "face": "(110)", "cells_in_the_ending": 1, "outer_planes_before_relaxing": "TmIn, In₂ at 1.6 Å", "on_the_relaxed_bare_face": "each element's outermost atom lies at a depth of 0.0 Å for In and 0.3 Å for Tm", "note": "The lattice lengths are the unstrained crystal's, and the bare levels the strained film's.", "bare_work_function_eV": 3.55}, "fit": "2 cells of TmIn₃(110) on 1 of AgInTe₂(110), with [1-1-1] along [1-11], in 58.3 Å² and 72 atoms; the film is strained by +0.9% and −1.5% in the plane and +0.3% along its normal", "values": {"electron_barrier_eV": 0.04, "hole_barrier_eV": 0.75, "work_of_separation_J_per_m2": 1.33, "shortest_distance_across_A": 2.73, "interface_dipole_eV": -0.93}, "standard_errors": {"electron_barrier_eV": 0.2, "hole_barrier_eV": 0.2, "interface_dipole_eV": 0.2}, "definitions": {"electron_barrier_eV": "The substrate's conduction edge less the Fermi level.", "hole_barrier_eV": "The Fermi level less the substrate's valence edge.", "work_of_separation_J_per_m2": "The energy to part the interface into two relaxed slabs, with the film still strained.", "shortest_distance_across_A": "The shortest distance between an atom of the substrate and one of the film.", "interface_dipole_eV": "How far joining raises the film's levels against the substrate's, from where a common vacuum level puts them.", "standard_errors": "Rough allowances for tied endings, a field in a slab, charge in r²SCAN's bands or a semimetal's gap on the k-mesh. They aren't statistical, and leave out the method's own error."}, "search": ["the learned potential PET-MAD, with D3's dispersion, relaxed 32 placings of 2 pairs of endings, and has a work of separation of 1.39 J/m² for this one", "AgInTe₂ ends, before relaxing and in one cell of its face, in AgInTe₂, AgInTe₂ at 2.3 Å", "TmIn₃ ends, before relaxing and in one cell of its face, in TmIn, In₂ at 1.6 Å", "the potential has no spin, and was given Y in place of Tm"], "other_endings": ["in the same DFT with TmIn₃ ending in In₂, TmIn at 1.6 Å, which ranks 0.65 J/m² behind: electron barrier 0.42 eV, hole barrier 0.38 eV, dipole −0.81 eV and work of separation 0.69 J/m², with a bare work function of 4.06 eV for TmIn₃ and In–Te nearest across (its joined cell's furthest atom, of Ag, moved 0.63 Å)"], "bonding": "shortest distance across 2.73 Å (In–Ag, the film's atom first); contacts within 1.17 times their covalent radii and 0.7 Å of both atoms' shortest: In–Ag 1.7 per nm² at 2.73 Å, In–In 1.7 per nm² at 2.79 Å, Tm–Ag 1.7 per nm² at 3.07 Å, Tm–Te 6.9 per nm² at 3.14–3.26 Å, Tm–In 1.7 per nm² at 3.24 Å", "structure": {"cell_A": [[7.834, 0.0, 0.0], [-2.446, 7.442, 0.0], [0.0, 0.0, 48.0]], "symbols": "Te Ag In Te Te Ag In Te Te Ag In Te Te Ag In Te Te Ag In Te Te Ag In Te Te Ag In Te Te Ag In Te Te Ag In Te Te Ag In Te In In Tm In In In Tm In In In Tm In In In Tm In In In Tm In In In Tm In In In Tm In In In Tm In", "substrate_atoms": 40, "positions_from_the_learned_potential_A": [[3.86, 2.85, 7.0], [3.36, 0.16, 7.75], [6.21, 4.16, 7.7], [-1.25, 6.55, 6.5], [2.86, 6.51, 9.34], [-2.17, 7.15, 9.02], [2.59, 3.72, 9.33], [0.02, 2.61, 9.33], [-1.17, 6.5, 11.56], [-1.22, 3.72, 11.58], [3.92, 0.0, 11.58], [3.99, 2.81, 11.6], [0.07, 2.81, 13.86], [2.69, 3.72, 13.88], [0.0, 0.0, 13.88], [2.74, 6.5, 13.89], [3.97, 2.77, 16.15], [3.92, 0.0, 16.17], [-1.22, 3.72, 16.17], [-1.15, 6.53, 16.19], [2.77, 6.53, 18.45], [0.0, 0.0, 18.47], [2.69, 3.72, 18.47], [0.05, 2.77, 18.49], [-1.17, 6.5, 20.75], [-1.22, 3.72, 20.77], [3.92, 0.0, 20.77], [3.99, 2.81, 20.79], [0.07, 2.81, 23.04], [2.69, 3.72, 23.06], [0.0, 0.0, 23.06], [2.74, 6.5, 23.08], [4.01, 2.71, 25.26], [1.51, 7.37, 25.41], [-1.19, 3.69, 25.38], [-1.14, 6.5, 25.37], [2.56, 6.5, 27.8], [5.35, 7.26, 27.62], [3.06, 3.58, 27.7], [0.03, 2.76, 27.76], [0.89, 2.05, 41.49], [3.55, 0.13, 41.5], [3.57, 2.95, 39.79], [1.0, 4.81, 40.11], [3.54, 0.14, 38.26], [0.9, 2.05, 38.27], [1.0, 4.81, 36.6], [3.57, 2.96, 36.6], [0.92, 2.03, 34.94], [3.52, 0.15, 34.95], [3.57, 2.95, 33.42], [1.0, 4.8, 33.32], [3.51, 0.13, 31.64], [0.94, 1.99, 31.65], [1.05, 4.81, 29.98], [3.64, 2.89, 30.33], [3.59, 5.77, 41.49], [6.25, 3.85, 41.5], [-1.57, 6.67, 39.79], [6.14, 1.09, 40.11], [6.23, 3.86, 38.26], [3.6, 5.77, 38.27], [6.14, 1.09, 36.6], [-1.57, 6.68, 36.6], [3.62, 5.76, 34.94], [6.22, 3.88, 34.94], [-1.56, 6.67, 33.4], [6.13, 1.1, 33.31], [6.23, 3.89, 31.62], [3.67, 5.74, 31.69], [6.18, 1.04, 29.96], [-1.51, 6.63, 30.1]], "relaxed_positions_A": [[3.86, 2.85, 7.0], [3.36, 0.16, 7.75], [6.21, 4.16, 7.7], [-1.25, 6.55, 6.5], [2.86, 6.51, 9.34], [-2.17, 7.15, 9.02], [2.59, 3.72, 9.33], [0.02, 2.61, 9.33], [-1.17, 6.5, 11.56], [-1.22, 3.72, 11.58], [3.92, 0.0, 11.58], [3.99, 2.81, 11.6], [0.07, 2.81, 13.86], [2.69, 3.72, 13.88], [0.0, 0.0, 13.88], [2.74, 6.5, 13.89], [3.97, 2.77, 16.15], [3.92, 0.0, 16.17], [-1.22, 3.72, 16.17], [-1.15, 6.53, 16.19], [2.77, 6.53, 18.45], [0.0, 0.0, 18.47], [2.69, 3.72, 18.47], [0.05, 2.77, 18.49], [-1.17, 6.5, 20.75], [-1.22, 3.72, 20.77], [3.92, 0.0, 20.77], [3.99, 2.81, 20.79], [0.07, 2.81, 23.04], [2.69, 3.72, 23.06], [0.0, 0.0, 23.06], [2.74, 6.5, 23.08], [4.0, 2.74, 25.27], [1.51, 7.39, 25.4], [-1.19, 3.68, 25.42], [-1.15, 6.51, 25.37], [2.52, 6.55, 27.83], [5.34, 7.2, 27.66], [3.01, 3.65, 27.7], [0.04, 2.75, 27.79], [0.92, 2.04, 41.38], [3.58, 0.12, 41.38], [3.59, 2.94, 39.68], [1.02, 4.8, 39.99], [3.56, 0.13, 38.15], [0.93, 2.04, 38.15], [1.02, 4.8, 36.48], [3.59, 2.94, 36.48], [0.92, 2.04, 34.84], [3.56, 0.13, 34.84], [3.58, 2.95, 33.37], [1.03, 4.79, 33.25], [3.51, 0.13, 31.6], [0.97, 1.99, 31.58], [1.09, 4.8, 30.04], [3.73, 2.85, 30.27], [3.61, 5.76, 41.38], [6.27, 3.84, 41.38], [-1.55, 6.66, 39.68], [6.16, 1.08, 39.99], [6.25, 3.85, 38.15], [3.62, 5.76, 38.15], [6.16, 1.08, 36.48], [-1.55, 6.67, 36.48], [3.62, 5.77, 34.84], [6.25, 3.85, 34.83], [-1.55, 6.67, 33.35], [6.16, 1.09, 33.24], [6.25, 3.89, 31.58], [3.69, 5.72, 31.63], [6.22, 1.0, 29.99], [-1.47, 6.61, 30.13]], "largest_force_eV_per_A": 0.022}, "notes_on_the_results": {"warnings": ["The Fermi level has reached r²SCAN's own conduction band, whose carriers hold it back, so the barriers are less sure. The edges are read just behind the relaxed atoms."]}, "run_times": ["structure search with the learned potential PET-MAD and D3 (72 atoms): 154 s on 16 vCPUs (AMD EPYC).", "r²SCAN+rVV10 potentials and edges of a bulk crystal in our DFT code (8 atoms): 6 s on 16 vCPUs (AMD EPYC).", "HSE06 band edges of a bulk crystal in our DFT code (8 atoms): 16 s on 16 vCPUs (AMD EPYC).", "r²SCAN+rVV10 relaxation of a slab in our DFT code, 5 runs (32 to 72 atoms): 33 to 370 s each on 16 vCPUs (AMD EPYC, Intel Xeon).", "r²SCAN+rVV10 single point of a slab in our DFT code, 5 runs (32 to 72 atoms): 19 to 234 s each on 16 vCPUs (AMD EPYC, Intel Xeon)."]}